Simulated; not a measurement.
{"formula": "Cs4HgP2S8", "space_group": "P-1", "property": "band gap", "method": {"name": "HSE06, without phonons or spin–orbit coupling, but for the values that name the coupling", "program": "dft", "known_error": "In our tests on 150 semiconductors to which it gave 1 to 4 eV, HSE06 missed the measured gap by 0.3 eV on average, and was up to about 1 eV too narrow in ionic ones."}, "notes": ["The change that spin–orbit coupling makes to the gap is from HSE06 made self-consistent with it.", "Coordinates of k are in the reciprocal axes of the conventional cell."], "structure": {"cell": {"a": 6.888, "b": 7.074, "c": 9.521, "alpha": 98.54, "beta": 92.18, "gamma": 92.1}, "sites": [["Cs", "2i", 0.1957, 0.2586, 0.4723], ["Cs", "2i", 0.3775, 0.6805, 0.1628], ["Hg", "1a", 0, 0, 0], ["P", "2i", 0.2939, 0.7854, 0.7427], ["S", "2i", 0.1276, 0.5791, 0.8117], ["S", "2i", 0.1471, 0.0509, 0.789], ["S", "2i", 0.3057, 0.7631, 0.5286], ["S", "2i", 0.4413, 0.1854, 0.1572]], "relaxed_in": "r²SCAN+rVV10", "starting_structure": "a guess, made by putting other elements into another crystal's structure, and relaxing or resizing it with learned potentials"}, "values": {"band_gap_eV": 3.3, "gap_type": "direct", "valence_top_at": "zone-boundary point k = (0.5, 0, −0.5)", "conduction_bottom_at": "zone-boundary point k = (0.5, 0, −0.5)", "least_direct_gap_eV": 3.3, "band_gap_with_spin_orbit_eV": 3.26, "least_direct_gap_with_spin_orbit_eV": 3.26}, "ground_state": {"method": "r²SCAN+rVV10", "program": "dft", "energy_above_hull_meV_per_atom": 0, "band_gap_eV": 2.58, "band_gap_with_spin_orbit_eV": 2.54, "magnetic_order": "none"}, "run_times": {"this_property": ["HSE06 single point with band energies (15 atoms, 24 k-points, bands at 4 k-points): 24 s on 32 vCPUs (Intel Xeon).", "HSE06 single point with band energies (15 atoms, 12 k-points, bands at 1 k-point): 12 s on 16 vCPUs (AMD EPYC).", "HSE06+SOC single point with band energies (15 atoms, 12 k-points, bands at 1 k-point): 53 s on 32 vCPUs (Intel Xeon).", "Together these used 44 vCPU-minutes."]}}